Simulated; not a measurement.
{"subject": "Diffusion of Ti along the (20-21)[1-210] symmetric tilt boundary of Ru (hcp)", "series": ["Solutes and the host's own atoms diffusing along the (20-21)[1-210] symmetric tilt boundary of Ru (hcp), in which the moving element changes", "Diffusion of Ti along grain boundaries of Ru (hcp), in which the boundary changes", "Diffusion of Ti along the (20-21)[1-210] symmetric tilt boundary of metals, in which the host changes"], "method": "Plane-wave PAW r²SCAN, at a cutoff of 450 eV, with no spin–orbit coupling, zero-point energy, tunnelling or entropy. The periodic cell has 132 sites and one defect, 8.1 Å from its images. Its size is fixed, as are the atoms at its second boundary, 12.5 Å away. The perfect crystal's cell has 96 sites, and meshes that are about as dense. A learned potential proposed the defect's forms and the hops between them, some of several atoms at once, within about 4.5 Å of the boundary. An optimiser of ours then relaxed on r²SCAN's forces the forms that might be lowest, and the forms and saddles of the lowest routes, aiming at 0.03 eV/Å, on 5 k-points and with a Gaussian smearing of 0.25 eV. Those runs had no spin. It passed by those of the host's hops that the potential, corrected by the case's DFT results, put about 0.3 eV or more under their route's top. Hops in which atoms pass from site to site in a ring round the cell were left out. Each relaxed hop was traced from end to end, in steps that move no atom by more than about 1 Å, so a short one may have no points but its ends and its top. No frequencies were calculated. Each energy is a single point on 33 k-points, with a search for lower electronic states, extrapolated from a smearing of 0.15 eV. There the program solves a few k-points and interpolates to the rest, and the search's trials take a coarser mesh. The other methods are such single points on r²SCAN's deciding structures, on 33 k-points, scaled to their own volume of Ru: PBEsol (360 eV, lengths × 0.9954) and RPBE (360 eV, lengths × 1.0116). Lengths, charges and moments are r²SCAN's. A route is a chain of hops that carries Ti on without end, at least partly along the named direction, and its migration barrier is its highest point over that defect's lowest form. A guest and its vacancy or extra atom travel together, within about half the cell's width, so routes on which they part are left out. Each activation energy counts from the lowest state in its own cell, so where the boundary binds the mover it can have a higher one than the crystal and still carry more. An activation energy adds the cost of forming that defect from the lowest state of Ti in the same cell, with the host's atoms taken from or given to the perfect crystal.", "known_errors": "In random cases without a gap, a second search, twice as hard and on another potential, changed the easiest direction's value by 0.03 eV on average (2% of the mean value), and by over 0.1 eV in 4 of 32, and the other direction's by 0.02 eV on average (1% of the mean value), and by over 0.1 eV in 3 of 32. In tests, mostly of metals' grain boundaries, a new search in a cell of about twice the area changed the easiest direction's value by 0.15 eV on average (8% of the mean value), and by over 0.1 eV in 7 of 12, and the other direction's by 0.13 eV on average (6% of the mean value), and by over 0.1 eV in 3 of 11. One ordered boundary or interface at 0 K isn't a real one, which is more disordered and has many routes.", "lab_check": "This sort missed its lab check, of activation energies in metals. Differences between guests in one metal were off by 0.41 eV, or 148% of their measured size. Differences between metals' self-diffusion were off by 0.50 eV, or 54% of their measured size. Most guests' measurements are of the triple product, which includes segregation, and were compared with the route's top over the guest in the perfect crystal. The median of three of our higher-energy boundaries stood for a polycrystal. Each was taken in its easiest direction, though a real polycrystal needs the harder ones too.", "clean_boundary": {"method": "r²SCAN", "crystal": "hcp", "disorientation_deg": 30.73, "energy_J_m2": 1.03, "excess_volume_A": 0.12, "work_of_separation_J_m2": 5.5, "roomiest_hole_radius_A": 2.03, "roomiest_hole_radius_in_the_bulk_A": 1.89, "repeat_in_coincidence_cells": 1, "found_by": "A search of 1,447 trials on interatomic potentials, ranked by the learned PET-MAD, varied the grains' slide, the boundary's number of atoms and its repeat, at the crystal's composition. r²SCAN relaxed the lowest candidates, and this is the lowest of those that ended soundly, or the simplest that ties with it."}, "in_the_perfect_crystal": [{"defect": "Ti on a site", "searched": {"PET-MAD": {"starts": 5, "forms": 1}, "r²SCAN": {"forms": 1}}, "forms": [{"form": "A", "Ti": {"neighbours_A": {"Ru": [2.66, 2.66, 2.66, 2.66, 2.66, 2.66, 2.72, 2.73, 2.73, 2.73, 2.73, 2.73]}, "next_atom_beyond_those_A": 3.77, "Voronoi_volume_A3": 13.8, "from_the_nearest_Ru_site_A": 0.0, "Bader_charge_e": 1.45}, "over_the_lowest_form_eV": {"r²SCAN": 0.0}}], "lowest_form_over_the_lowest_state_of_Ti_here_eV": {"r²SCAN": 0.0, "PBEsol": 0.0, "RPBE": 0.0}}, {"defect": "Ti in place of Ru, with one Ru vacancy", "searched": {"PET-MAD": {"starts": 40, "forms": 15, "paths": 51}, "r²SCAN": {"forms": 9, "paths": 2, "further_tops_looked_at": 6}}, "forms": [{"form": "A", "Ti": {"neighbours_A": {"Ru": [2.61, 2.61, 2.65, 2.65, 2.72, 2.72, 2.72, 2.75, 2.75, 2.78, 2.78]}, "next_atom_beyond_those_A": 3.67, "Voronoi_volume_A3": 15.2, "from_the_nearest_Ru_site_A": 0.13, "Bader_charge_e": 1.45}, "emptiest_Ru_site_before_it_was_emptied": {"neighbours_A": {"Ru": [2.64, 2.64, 2.64, 2.64, 2.64, 2.64, 2.7, 2.7, 2.7, 2.7, 2.7, 2.7]}, "next_atom_beyond_those_A": 3.78, "Voronoi_volume_A3": 13.5}, "nearest_atom_to_that_site_now_A": 2.51, "Ti_to_that_A": 2.51, "over_the_lowest_form_eV": {"r²SCAN": 0.0}}, {"form": "B", "Ti": {"neighbours_A": {"Ru": [2.62, 2.62, 2.65, 2.67, 2.67, 2.7, 2.71, 2.71, 2.76, 2.8, 2.87]}, "next_atom_beyond_those_A": 3.66, "Voronoi_volume_A3": 15.2, "from_the_nearest_Ru_site_A": 0.13, "Bader_charge_e": 1.44}, "emptiest_Ru_site_before_it_was_emptied": {"neighbours_A": {"Ru": [2.64, 2.64, 2.64, 2.64, 2.64, 2.64, 2.7, 2.7, 2.7, 2.7, 2.7, 2.7]}, "next_atom_beyond_those_A": 3.78, "Voronoi_volume_A3": 13.5}, "nearest_atom_to_that_site_now_A": 2.58, "Ti_to_that_A": 2.58, "over_the_lowest_form_eV": {"r²SCAN": 0.07}}, {"form": "C", "Ti": {"neighbours_A": {"Ru": [2.66, 2.66, 2.66, 2.66, 2.67, 2.67, 2.72, 2.72, 2.72, 2.72, 2.72, 2.73]}, "next_atom_beyond_those_A": 3.77, "Voronoi_volume_A3": 13.8, "from_the_nearest_Ru_site_A": 0.0, "Bader_charge_e": 1.46}, "emptiest_Ru_site_before_it_was_emptied": {"neighbours_A": {"Ru": [2.64, 2.64, 2.64, 2.64, 2.64, 2.64, 2.7, 2.7, 2.7, 2.7, 2.7, 2.7]}, "next_atom_beyond_those_A": 3.78, "Voronoi_volume_A3": 13.5}, "nearest_atom_to_that_site_now_A": 2.6, "Ti_to_that_A": 6.58, "over_the_lowest_form_eV": {"r²SCAN": 0.07}}, {"form": "D", "Ti": {"neighbours_A": {"Ru": [2.66, 2.66, 2.66, 2.66, 2.66, 2.66, 2.71, 2.71, 2.72, 2.72, 2.74, 2.74]}, "next_atom_beyond_those_A": 3.77, "Voronoi_volume_A3": 13.8, "from_the_nearest_Ru_site_A": 0.01, "Bader_charge_e": 1.45}, "emptiest_Ru_site_before_it_was_emptied": {"neighbours_A": {"Ru": [2.64, 2.64, 2.64, 2.64, 2.64, 2.64, 2.7, 2.7, 2.7, 2.7, 2.7, 2.7]}, "next_atom_beyond_those_A": 3.78, "Voronoi_volume_A3": 13.5}, "nearest_atom_to_that_site_now_A": 2.61, "Ti_to_that_A": 4.69, "over_the_lowest_form_eV": {"r²SCAN": 0.08}}], "lowest_form_over_the_lowest_state_of_Ti_here_eV": {"r²SCAN": 2.77, "PBEsol": 2.97, "RPBE": 2.6}, "main_hops": [{"hop": 1, "between_forms": ["A", "A"], "atoms_that_move_A": [["Ti", 2.38]], "Ti_at_the_top": {"neighbours_A": {"Ru": [2.43, 2.44, 2.44, 2.44]}, "next_atom_beyond_those_A": 2.99, "Voronoi_volume_A3": 17.2, "Bader_charge_e": 1.43}, "top_over_its_two_ends_eV": {"r²SCAN": [0.69, 0.69]}, "top_over_the_lowest_form_eV": {"r²SCAN": 0.69}}, {"hop": 2, "between_forms": ["A", "B"], "atoms_that_move_A": [["Ru", 2.65]], "Ru_at_the_top": {"neighbours_A": {"Ti": [2.38], "Ru": [2.44, 2.48, 2.5]}, "next_atom_beyond_those_A": 2.92, "Voronoi_volume_A3": 17.2, "Bader_charge_e": -0.14}, "top_over_its_two_ends_eV": {"r²SCAN": [2.29, 2.22]}, "top_over_the_lowest_form_eV": {"r²SCAN": 2.29}}], "lowest_route_in_any_direction": {"hops_in_a_repeat": 6, "repeat_A": 4.26, "highest_hop": 2, "migration_barrier_eV": {"r²SCAN": 2.29, "PBEsol": 2.35, "RPBE": 2.13}}}, {"defect": "Ti as an interstitial, or on a site beside an interstitial Ru atom", "not_calculated": "The learned potential put this defect's forms, and any routes that it found, over 1 eV above another's."}], "at_the_boundary": [{"defect": "Ti on a site", "searched": {"PET-MAD": {"starts": 25, "forms": 9}, "r²SCAN": {"forms": 2}}, "forms": [{"form": "A", "Ti": {"height_A": 0.0, "neighbours_A": {"Ru": [2.69, 2.69, 2.7, 2.71, 2.72, 2.72, 2.77, 2.77, 2.81, 2.82, 2.82, 2.82]}, "next_atom_beyond_those_A": 3.82, "Voronoi_volume_A3": 14.9, "from_the_nearest_Ru_site_A": 0.03, "Bader_charge_e": 1.47}, "over_the_lowest_form_eV": {"r²SCAN": 0.0}}], "lowest_form_over_the_lowest_state_of_Ti_here_eV": {"r²SCAN": 0.0, "PBEsol": 0.0, "RPBE": 0.0}}, {"defect": "Ti in place of Ru, with one Ru vacancy", "searched": {"PET-MAD": {"starts": 198, "forms": 178, "paths": 297}, "r²SCAN": {"forms": 19, "paths": 15, "further_tops_looked_at": 11}}, "forms": [{"form": "A", "Ti": {"height_A": 0.03, "neighbours_A": {"Ru": [2.58, 2.82, 2.83, 2.85, 2.86, 2.95, 2.95, 2.98, 2.98, 3.25, 3.25, 3.3, 3.3]}, "next_atom_beyond_those_A": 3.62, "Voronoi_volume_A3": 18.4, "from_the_nearest_Ru_site_A": 1.15, "Bader_charge_e": 1.49}, "emptiest_Ru_site_before_it_was_emptied": {"height_A": 1.18, "neighbours_A": {"Ru": [2.35, 2.59, 2.59, 2.62, 2.62, 2.66, 2.66, 2.7, 2.7, 2.73]}, "next_atom_beyond_those_A": 3.58, "Voronoi_volume_A3": 13.9}, "nearest_atom_to_that_site_now_A": 1.21, "Ti_to_that_A": 1.21, "over_the_lowest_form_eV": {"r²SCAN": 0.0}}, {"form": "B", "Ti": {"height_A": 1.15, "neighbours_A": {"Ru": [2.35, 2.57, 2.6, 2.61, 2.65, 2.7, 2.73, 2.77, 2.94]}, "next_atom_beyond_those_A": 3.31, "Voronoi_volume_A3": 15.4, "from_the_nearest_Ru_site_A": 0.16, "Bader_charge_e": 1.39}, "emptiest_Ru_site_before_it_was_emptied": {"height_A": 1.18, "neighbours_A": {"Ru": [2.35, 2.59, 2.59, 2.62, 2.62, 2.66, 2.66, 2.7, 2.7, 2.73]}, "next_atom_beyond_those_A": 3.58, "Voronoi_volume_A3": 13.9}, "nearest_atom_to_that_site_now_A": 2.14, "Ti_to_that_A": 2.56, "over_the_lowest_form_eV": {"r²SCAN": 0.89}}, {"form": "C", "Ti": {"height_A": 2.24, "neighbours_A": {"Ru": [2.57, 2.65, 2.67, 2.68, 2.71, 2.72, 2.75, 2.77, 2.79, 2.79, 2.84]}, "next_atom_beyond_those_A": 3.29, "Voronoi_volume_A3": 14.9, "from_the_nearest_Ru_site_A": 0.16, "Bader_charge_e": 1.45, "moment_muB": -0.0}, "emptiest_Ru_site_before_it_was_emptied": {"height_A": 1.18, "neighbours_A": {"Ru": [2.35, 2.59, 2.59, 2.62, 2.62, 2.66, 2.66, 2.7, 2.7, 2.73]}, "next_atom_beyond_those_A": 3.58, "Voronoi_volume_A3": 13.9}, "nearest_atom_to_that_site_now_A": 1.24, "Ti_to_that_A": 2.46, "host_atoms_well_off_their_sites": 1, "over_the_lowest_form_eV": {"r²SCAN": 0.94}}, {"form": "D", "Ti": {"height_A": 1.09, "neighbours_A": {"Ru": [2.34, 2.58, 2.61, 2.65, 2.65, 2.69, 2.71, 2.72, 2.74, 2.8]}, "next_atom_beyond_those_A": 3.44, "Voronoi_volume_A3": 14.2, "from_the_nearest_Ru_site_A": 0.14, "Bader_charge_e": 1.4}, "emptiest_Ru_site_before_it_was_emptied": {"height_A": 1.18, "neighbours_A": {"Ru": [2.35, 2.59, 2.59, 2.62, 2.62, 2.66, 2.66, 2.7, 2.7, 2.73]}, "next_atom_beyond_those_A": 3.58, "Voronoi_volume_A3": 13.9}, "nearest_atom_to_that_site_now_A": 2.07, "Ti_to_that_A": 3.55, "over_the_lowest_form_eV": {"r²SCAN": 1.09}}, {"form": "E", "Ti": {"height_A": 0.0, "neighbours_A": {"Ru": [2.61, 2.61, 2.64, 2.64, 2.66, 2.67, 2.7, 2.7, 2.7, 2.7, 2.78, 2.78]}, "next_atom_beyond_those_A": 3.63, "Voronoi_volume_A3": 13.6, "from_the_nearest_Ru_site_A": 0.06, "Bader_charge_e": 1.44}, "emptiest_Ru_site_before_it_was_emptied": {"height_A": 1.33, "neighbours_A": {"Ru": [2.62, 2.62, 2.63, 2.64, 2.65, 2.65, 2.66, 2.66, 2.66, 2.7, 2.7]}, "next_atom_beyond_those_A": 3.62, "Voronoi_volume_A3": 13.9}, "nearest_atom_to_that_site_now_A": 2.56, "Ti_to_that_A": 4.69, "over_the_lowest_form_eV": {"r²SCAN": 1.25}}, {"form": "F", "Ti": {"height_A": 0.0, "neighbours_A": {"Ru": [2.61, 2.62, 2.62, 2.66, 2.67, 2.67, 2.67, 2.67, 2.72, 2.72, 2.9]}, "next_atom_beyond_those_A": 3.63, "Voronoi_volume_A3": 14.5, "from_the_nearest_Ru_site_A": 0.09, "Bader_charge_e": 1.43}, "emptiest_Ru_site_before_it_was_emptied": {"height_A": 0.0, "neighbours_A": {"Ru": [2.64, 2.64, 2.66, 2.66, 2.66, 2.66, 2.66, 2.66, 2.66, 2.66, 2.7, 2.7]}, "next_atom_beyond_those_A": 3.72, "Voronoi_volume_A3": 13.4}, "nearest_atom_to_that_site_now_A": 2.57, "Ti_to_that_A": 2.65, "over_the_lowest_form_eV": {"r²SCAN": 1.7}}], "lowest_form_over_the_lowest_state_of_Ti_here_eV": {"r²SCAN": 1.39, "PBEsol": 1.41, "RPBE": 1.26}, "main_hops": [{"hop": 1, "between_forms": ["A", "D"], "atoms_that_move_A": [["Ru", 2.67], ["Ti", 1.06]], "Ti_at_the_top": {"height_A": 1.09, "neighbours_A": {"Ru": [2.32, 2.57, 2.57, 2.64, 2.66, 2.69, 2.7, 2.76, 2.78, 2.87]}, "next_atom_beyond_those_A": 3.35, "Voronoi_volume_A3": 14.4, "Bader_charge_e": 1.41}, "top_over_its_two_ends_eV": {"r²SCAN": [1.75, 0.66]}, "top_over_the_lowest_form_eV": {"r²SCAN": 1.75}}, {"hop": 2, "between_forms": ["B", "C"], "atoms_that_move_A": [["Ru", 2.64], ["Ti", 2.44], ["Ru", 1.17]], "Ti_at_the_top": {"height_A": 1.05, "neighbours_A": {"Ru": [2.34, 2.47, 2.5, 2.61, 2.63, 2.64, 2.68, 2.81, 2.91]}, "next_atom_beyond_those_A": 3.18, "Voronoi_volume_A3": 14.2, "Bader_charge_e": 1.37}, "top_over_its_two_ends_eV": {"r²SCAN": [1.75, 1.7]}, "top_over_the_lowest_form_eV": {"r²SCAN": 2.64}}, {"hop": 3, "between_forms": ["one that isn't listed", "one that isn't listed"], "atoms_that_move_A": [["Ru", 2.67]], "Ru_at_the_top": {"height_A": 0.72, "neighbours_A": {"Ti": [2.38], "Ru": [2.4, 2.46, 2.65, 2.81, 2.82, 2.9, 3.02]}, "next_atom_beyond_those_A": 3.36, "Voronoi_volume_A3": 16.8, "Bader_charge_e": -0.17}, "top_over_the_lowest_form_eV": {"r²SCAN": 3.06}}, {"hop": 4, "between_forms": ["F", "E"], "atoms_that_move_A": [["Ru", 2.53]], "Ru_at_the_top": {"height_A": 0.7, "neighbours_A": {"Ru": [2.38, 2.4, 2.48, 2.65, 2.78, 2.84, 2.95, 3.0]}, "next_atom_beyond_those_A": 3.38, "Voronoi_volume_A3": 17.0, "Bader_charge_e": 0.04}, "top_over_its_two_ends_eV": {"r²SCAN": [1.42, 1.86]}, "top_over_the_lowest_form_eV": {"r²SCAN": 3.12}}], "lowest_route_along_[1-210]": {"hops_in_a_repeat": 7, "repeat_A": {"[1-210]": 2.7, "[10-1-4]": 0.0}, "highest_hop": 1, "migration_barrier_eV": {"r²SCAN": 1.75, "PBEsol": 1.87, "RPBE": 1.68}}, "lowest_route_along_[10-1-4]": {"hops_in_a_repeat": 17, "repeat_A": {"[1-210]": 1.35, "[10-1-4]": 8.84}, "highest_hop": 4, "migration_barrier_eV": {"r²SCAN": 3.12, "PBEsol": 3.38, "RPBE": 2.97}}}, {"defect": "Ti as an interstitial, or on a site beside an interstitial Ru atom", "not_calculated": "The learned potential put this defect's forms, and any routes that it found, over 1 eV above another's."}], "result": {"in the perfect crystal": {"carried_in_r²SCAN_by": "Ti in place of Ru, with one Ru vacancy", "activation_energy_eV": {"r²SCAN": 5.06, "PBEsol": 5.33, "RPBE": 4.73}}, "along [1-210]": {"carried_in_r²SCAN_by": "Ti in place of Ru, with one Ru vacancy", "activation_energy_eV": {"r²SCAN": 3.13, "PBEsol": 3.28, "RPBE": 2.94}}, "along [10-1-4]": {"carried_in_r²SCAN_by": "Ti in place of Ru, with one Ru vacancy", "activation_energy_eV": {"r²SCAN": 4.51, "PBEsol": 4.79, "RPBE": 4.22}}, "segregation_energy_eV_negative_if_bound": {"r²SCAN": -0.49, "PBEsol": -0.5, "RPBE": -0.48}, "easiest_top_over_the_lowest_state_in_the_perfect_crystal_eV": {"r²SCAN": 2.64, "PBEsol": 2.78, "RPBE": 2.46}, "easiest_direction_less_the_perfect_crystal_eV": {"r²SCAN": -1.93, "PBEsol": -2.05, "RPBE": -1.79}, "agreement": "The methods agree on the sign. In r²SCAN, PBEsol and RPBE the activation energy is lower along the boundary. They span 0.26 eV, or 13% of the largest.", "with_the_segregation_energy_counted": {"about": "That difference plus the segregation energy is the change in the activation energy of the flux of Ti, while it's dilute and in equilibrium with the perfect crystal. A strongly bound one soon fills its sites, and then gains less.", "easiest_direction_less_the_perfect_crystal_eV": {"r²SCAN": -2.42, "PBEsol": -2.55, "RPBE": -2.26}, "agreement": "The methods agree on the sign. In r²SCAN, PBEsol and RPBE that flux has a lower activation energy along the boundary. They span 0.29 eV, or 11% of the largest."}, "log10_rates": {"about": "The common logarithm of (kT/h) exp(−E/kT), per second, with that activation energy as E. The prefactor is assumed, and entropies and correlation are left out, so it may be off by a few powers of ten.", "at_100_C": {"easiest direction": {"r²SCAN": -29.4, "PBEsol": -31.4, "RPBE": -26.8, "spread": 4.6}, "perfect crystal": {"r²SCAN": -55.4, "PBEsol": -59.1, "RPBE": -51.0, "spread": 8.1}}, "at_400_C": {"easiest direction": {"r²SCAN": -10.3, "PBEsol": -11.4, "RPBE": -8.9, "spread": 2.5}, "perfect crystal": {"r²SCAN": -24.7, "PBEsol": -26.8, "RPBE": -22.3, "spread": 4.5}}}}, "structures": {"of": "Ti in place of Ru, with one Ru vacancy, at the boundary, relaxed in r²SCAN", "cell_A": [[8.1123, 0.0, 0.0], [-4.0562, 8.8405, 0.0], [0.0, 0.0, 25.0707]], "boundary_at_z_A": 12.54, "symbols": "Ru Ru Ru Ru Ru Ru Ru Ru Ru Ru Ru Ru Ru Ru Ru Ru Ru Ru Ru Ru Ru Ru Ru Ru Ru Ru Ru Ru Ru Ru Ru Ru Ru Ru Ru Ru Ru Ru Ru Ru Ru Ru Ru Ru Ru Ru Ru Ru Ru Ru Ru Ru Ru Ru Ru Ru Ru Ru Ru Ru Ru Ru Ru Ru Ru Ru Ru Ru Ru Ru Ru Ru Ru Ru Ru Ru Ru Ru Ru Ru Ru Ru Ru Ru Ru Ru Ru Ru Ru Ru Ru Ru Ru Ru Ru Ru Ru Ru Ru Ru Ru Ru Ru Ru Ru Ru Ru Ru Ru Ru Ru Ru Ru Ru Ru Ru Ru Ru Ru Ru Ru Ru Ru Ru Ru Ru Ru Ru Ru Ru Ti", "lowest_form_A": [[1.35, 8.22, 0.0], [1.35, 1.65, 0.0], [1.35, 4.11, 1.18], [0.0, 6.35, 1.33], [0.0, 6.35, 23.74], [1.35, 4.11, 23.9], [4.06, 8.22, 0.0], [4.06, 1.65, 0.0], [4.06, 4.11, 1.18], [2.7, 6.35, 1.33], [2.7, 6.35, 23.74], [4.06, 4.11, 23.9], [6.76, 8.22, 0.0], [6.76, 1.65, 0.0], [6.76, 4.11, 1.18], [5.41, 6.35, 1.33], [5.41, 6.35, 23.74], [6.76, 4.11, 23.9], [1.35, 0.0, 2.21], [0.0, 2.25, 2.37], [-0.0, 4.71, 3.4], [1.35, 6.99, 3.53], [-0.0, 0.61, 4.49], [1.36, 2.86, 4.68], [1.35, 5.35, 5.63], [0.0, 7.6, 5.82], [1.35, 1.22, 6.74], [0.0, 3.48, 6.93], [-0.0, 5.96, 7.91], [1.35, 8.22, 8.09], [-0.0, 1.86, 9.03], [1.34, 4.13, 9.18], [1.32, 6.57, 10.24], [-0.0, 8.83, 10.36], [1.32, 2.5, 11.23], [-0.0, 0.61, 12.54], [-0.0, 7.23, 12.54], [1.32, 2.5, 13.84], [-0.0, 8.83, 14.71], [1.32, 6.57, 14.83], [1.34, 4.13, 15.89], [-0.0, 1.86, 16.04], [1.35, 8.22, 16.98], [-0.0, 5.96, 17.16], [0.0, 3.48, 18.14], [1.35, 1.22, 18.32], [0.0, 7.61, 19.25], [1.35, 5.35, 19.44], [1.36, 2.86, 20.4], [-0.0, 0.61, 20.58], [1.35, 6.99, 21.54], [-0.0, 4.71, 21.67], [-0.0, 2.25, 22.7], [1.35, 0.0, 22.86], [4.05, 0.0, 2.21], [2.7, 2.25, 2.38], [2.7, 4.71, 3.4], [4.06, 6.99, 3.53], [2.7, 0.61, 4.5], [4.06, 2.86, 4.68], [4.05, 5.35, 5.64], [2.7, 7.61, 5.82], [4.05, 1.22, 6.76], [2.69, 3.5, 6.95], [2.7, 5.98, 7.89], [4.06, 8.22, 8.07], [2.7, 1.85, 9.03], [4.06, 4.12, 9.15], [4.05, 6.6, 10.17], [2.7, 8.82, 10.34], [4.05, 2.48, 11.2], [2.72, 4.72, 11.37], [2.68, 0.67, 12.54], [2.69, 7.2, 12.53], [2.72, 4.72, 13.7], [4.05, 2.48, 13.87], [2.7, 8.82, 14.73], [4.05, 6.6, 14.9], [4.06, 4.12, 15.92], [2.7, 1.85, 16.04], [4.06, 8.22, 17.0], [2.7, 5.98, 17.18], [2.69, 3.5, 18.12], [4.05, 1.22, 18.31], [2.7, 7.61, 19.25], [4.05, 5.35, 19.43], [4.06, 2.86, 20.4], [2.7, 0.61, 20.57], [4.06, 6.99, 21.54], [2.7, 4.71, 21.67], [2.7, 2.25, 22.69], [4.05, 0.0, 22.86], [6.76, 0.0, 2.21], [5.41, 2.25, 2.38], [5.41, 4.71, 3.4], [6.76, 6.99, 3.53], [5.4, 0.61, 4.5], [6.76, 2.86, 4.68], [6.76, 5.35, 5.63], [5.41, 7.61, 5.82], [6.76, 1.22, 6.75], [5.42, 3.5, 6.95], [5.41, 5.98, 7.89], [6.76, 8.22, 8.09], [5.41, 1.85, 9.03], [6.77, 4.13, 9.18], [6.79, 6.57, 10.24], [5.41, 8.82, 10.34], [6.78, 2.5, 11.23], [5.39, 4.72, 11.37], [5.43, 0.67, 12.54], [5.41, 7.2, 12.54], [5.39, 4.72, 13.71], [6.79, 2.5, 13.84], [5.41, 8.82, 14.73], [6.79, 6.57, 14.83], [6.77, 4.13, 15.89], [5.41, 1.85, 16.04], [6.76, 8.22, 16.98], [5.41, 5.98, 17.18], [5.42, 3.5, 18.12], [6.76, 1.22, 18.32], [5.41, 7.61, 19.25], [6.76, 5.35, 19.44], [6.76, 2.86, 20.4], [5.41, 0.61, 20.58], [6.76, 6.99, 21.54], [5.41, 4.71, 21.67], [5.41, 2.25, 22.69], [6.76, 0.0, 22.86], [0.0, 4.64, 12.5]], "top_of_the_easiest_route_A": [[1.35, 8.22, 0.0], [1.35, 1.65, 0.0], [1.35, 4.11, 1.18], [0.0, 6.35, 1.33], [0.0, 6.35, 23.74], [1.35, 4.11, 23.9], [4.06, 8.22, 0.0], [4.06, 1.65, 0.0], [4.06, 4.11, 1.18], [2.7, 6.35, 1.33], [2.7, 6.35, 23.74], [4.06, 4.11, 23.9], [6.76, 8.22, 0.0], [6.76, 1.65, 0.0], [6.76, 4.11, 1.18], [5.41, 6.35, 1.33], [5.41, 6.35, 23.74], [6.76, 4.11, 23.9], [1.34, -0.0, 2.21], [-0.01, 2.24, 2.37], [-0.01, 4.7, 3.4], [1.34, 6.98, 3.53], [-0.02, 0.6, 4.49], [1.34, 2.85, 4.67], [1.33, 5.33, 5.63], [-0.02, 7.59, 5.82], [1.32, 1.21, 6.74], [-0.02, 3.47, 6.94], [-0.03, 5.94, 7.91], [1.32, 8.2, 8.08], [-0.04, 1.84, 9.03], [1.32, 4.1, 9.21], [1.32, 6.54, 10.23], [-0.02, 8.77, 10.34], [1.31, 2.44, 11.22], [0.01, 0.62, 12.54], [0.01, 7.23, 12.53], [1.42, 2.42, 13.86], [0.02, 8.86, 14.73], [1.41, 6.7, 14.96], [1.4, 4.14, 15.92], [0.04, 1.87, 16.03], [1.38, 8.28, 17.04], [0.03, 6.0, 17.18], [0.04, 3.51, 18.11], [1.38, 1.24, 18.32], [0.02, 7.62, 19.26], [1.37, 5.37, 19.45], [1.37, 2.88, 20.4], [0.02, 0.62, 20.58], [1.36, 7.0, 21.54], [0.01, 4.72, 21.67], [0.01, 2.25, 22.69], [1.36, 0.01, 22.86], [4.05, -0.0, 2.21], [2.7, 2.24, 2.37], [2.69, 4.7, 3.4], [4.05, 6.98, 3.53], [2.69, 0.6, 4.49], [4.04, 2.85, 4.68], [4.03, 5.34, 5.63], [2.68, 7.59, 5.82], [4.03, 1.2, 6.74], [2.67, 3.47, 6.94], [2.67, 5.95, 7.9], [4.03, 8.2, 8.08], [2.67, 1.82, 9.03], [4.01, 4.09, 9.17], [3.99, 6.55, 10.22], [2.67, 8.79, 10.36], [4.02, 2.45, 11.2], [2.68, 4.64, 11.6], [2.69, 0.61, 12.54], [2.66, 7.15, 12.58], [0.89, 4.82, 13.5], [4.04, 2.52, 13.83], [2.73, 8.88, 14.72], [4.05, 6.59, 14.86], [4.07, 4.15, 15.9], [2.74, 1.87, 16.05], [4.08, 8.23, 16.99], [2.73, 6.0, 17.19], [2.73, 3.5, 18.14], [4.08, 1.25, 18.33], [2.73, 7.63, 19.26], [4.08, 5.36, 19.44], [4.08, 2.87, 20.4], [2.72, 0.62, 20.57], [4.07, 7.0, 21.54], [2.72, 4.72, 21.67], [2.71, 2.25, 22.69], [4.06, 0.01, 22.86], [6.75, -0.0, 2.21], [5.4, 2.24, 2.37], [5.4, 4.7, 3.4], [6.75, 6.98, 3.53], [5.39, 0.6, 4.49], [6.74, 2.85, 4.67], [6.74, 5.34, 5.63], [5.39, 7.59, 5.82], [6.73, 1.21, 6.74], [5.38, 3.47, 6.93], [5.37, 5.96, 7.89], [6.74, 8.2, 8.07], [5.37, 1.82, 9.01], [6.72, 4.1, 9.15], [6.71, 6.56, 10.19], [5.37, 8.79, 10.34], [6.72, 2.43, 11.19], [5.29, 4.69, 11.38], [5.4, 0.66, 12.55], [5.4, 7.19, 12.55], [5.38, 4.74, 13.71], [6.85, 2.56, 13.81], [5.43, 8.78, 14.75], [6.84, 6.57, 14.84], [6.81, 4.15, 15.88], [5.44, 1.89, 16.02], [6.79, 8.22, 16.99], [5.43, 5.99, 17.18], [5.43, 3.52, 18.09], [6.79, 1.25, 18.32], [5.43, 7.62, 19.26], [6.78, 5.36, 19.44], [6.78, 2.87, 20.4], [5.42, 0.63, 20.58], [6.77, 7.0, 21.55], [5.42, 4.72, 21.67], [5.42, 2.26, 22.69], [6.76, 0.01, 22.86], [-0.19, 4.68, 11.45]]}, "run_times": ["search for forms and paths on the learned potential PET-MAD, 16 runs (95 to 132 atoms): 2 to 3,744 s each on 8 vCPUs (AMD EPYC, Intel Xeon).", "search for forms and paths on the learned potential PET-MAD, 2 runs (131 to 133 atoms): 1,451 to 6,611 s each on 16 vCPUs (AMD EPYC).", "force constants on the learned potential PET-MAD, from which DFT's optimiser starts, 10 runs (131 to 132 atoms): 46 to 252 s each on 8 vCPUs (AMD EPYC, Intel Xeon).", "r²SCAN relaxations of forms, paths and saddles in the DFT code, 11 runs (131 to 132 atoms): 22 to 99 s each on one H100.", "r²SCAN single point, with a search for lower electronic states, in the DFT code, 11 runs (131 to 132 atoms): 46 to 71 s each on one H100.", "PBEsol stresses of the perfect crystal, for its lattice, in the DFT code (2 atoms): 13 s on 16 vCPUs (AMD EPYC).", "PBEsol single point, with a search for lower electronic states, in the DFT code, 5 runs (131 to 132 atoms): 23 to 27 s each on one H100.", "RPBE stresses of the perfect crystal, for its lattice, in the DFT code (2 atoms): 13 s on 16 vCPUs (AMD EPYC).", "RPBE single point, with a search for lower electronic states, in the DFT code, 5 runs (131 to 132 atoms): 22 to 25 s each on one H100.", "r²SCAN single point, with a search for lower electronic states, in the DFT code (132 atoms): 42 s on one H200.", "PBEsol single point, with a search for lower electronic states, in the DFT code (132 atoms): 19 s on one H200.", "RPBE single point, with a search for lower electronic states, in the DFT code (132 atoms): 22 s on one H200.", "r²SCAN relaxations of forms, paths and saddles in the DFT code, 9 runs (95 to 96 atoms): 154 to 900 s each on 8 vCPUs (AMD EPYC).", "r²SCAN single point, with a search for lower electronic states, in the DFT code, 8 runs (95 to 96 atoms): 522 to 679 s each on 8 vCPUs (AMD EPYC).", "PBEsol single point, with a search for lower electronic states, in the DFT code, 4 runs (95 to 96 atoms): 238 to 292 s each on 8 vCPUs (AMD EPYC).", "RPBE single point, with a search for lower electronic states, in the DFT code, 4 runs (95 to 96 atoms): 251 to 328 s each on 8 vCPUs (AMD EPYC)."]}